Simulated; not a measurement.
{"formula": "Cs2AgGdBr6", "space_group": "Fm-3m", "property": "effective masses", "method": {"name": "r²SCAN+rVV10 without spin–orbit coupling or phonons, as the bare bands' conductivity masses, averaged over each edge's carriers at 300 K", "program": "The DFT code and BoltzTraP2 26.3.1"}, "notes": ["The distance to the next band is the least at one k-point, among the states within 0.1 eV of the edge.", "A density-of-states mass is that of one band with both spins which would hold as many carriers.", "Spin–orbit coupling on its heavy atoms can change the masses markedly.", "Spin–orbit coupling splits a degenerate valence top, and in our tests on nine cubic crystals made the holes' density-of-states mass 1.8 times lighter.", "The moments are held in their order, which a real crystal may have lost at 300 K. Another order, even of nearly the same energy, can halve or double a heavy mass.", "Values are capped at 50 mₑ. A heavier mass is only rough, and the interpolation's noise can make it far too light.", "The remaining notes are on the crystal's structure and ground state.", "The gap of a halide in r²SCAN+rVV10 is typically 25 to 35% too narrow, by our tests.", "r²SCAN+rVV10 can choose the wrong magnetic order, or give one to a crystal that really has none."], "caution": "Some of these results are doubtful; see the notes after them.", "structure": {"cell": {"a": 11.203}, "sites": [["Cs", "8c", 0.25, 0.25, 0.25], ["Ag", "4a", 0, 0, 0], ["Gd", "4b", 0.5, 0.5, 0.5], ["Br", "24e", 0.2505, 0, 0]], "relaxed_in": "r²SCAN+rVV10", "starting_structure": "a guess, made by putting other elements into another crystal's structure, and relaxing or resizing it with learned potentials"}, "values": {"electron_mass_mₑ": "over 50", "electron_density_of_states_mass_mₑ": 27, "effective_density_of_conduction_states_at_300_K_per_cm3": 3.4e+21, "conduction_bottom_at": "Γ", "distance_to_the_next_conduction_band_of_its_spin_eV": 0.04, "distance_to_the_conduction_bottom_of_the_other_spin_eV": 0.89, "hole_mass_mₑ": 0.79, "hole_density_of_states_mass_mₑ": 4.6, "effective_density_of_valence_states_at_300_K_per_cm3": 2.5e+20, "valence_top_at": "L", "distance_to_the_next_valence_band_of_its_spin_eV": 0.0, "distance_to_the_valence_top_of_the_other_spin_eV": 0.05}, "ground_state": {"method": "r²SCAN+rVV10", "program": "dft", "energy_above_hull_meV_per_atom": 0, "magnetic_order": "ferromagnetic", "kind_of_order_is_decided_in_this_method": false}, "notes_on_the_results": {"notes": ["Electrons, whose edge lies at Γ: 480 mₑ in all directions. Their density-of-states mass, that of one band with both spins which would hold as many carriers as all their valleys do, is 26.6 mₑ. At the edge's own wavevector, the next band of its spin lies 0.07 eV higher. Among the states within 0.1 eV of the edge, that vertical distance falls to about 0.04 eV. The other spin's edge lies about 0.89 eV higher.", "Two bands of one spin meet at the valence top, to within 5 meV.", "HSE06 puts the conduction bottom in the other spin, so the electrons' masses may differ from these.", "The conduction bottom is probably gadolinium's empty 4f level, as it chiefly was in 161 of the 162 similar crystals with such heavy electrons whose edges we analysed. The electrons' masses then depend strongly on where that level falls, and in one repeat a second code's was nearly three times as heavy.", "The interpolation failed our checks on a uniform k-mesh of 216 points, so these masses are from one of 432, with any finer points near the band edges.", "The remaining notes are on the crystal's structure and ground state.", "The magnetic order is undecided, since the lowest states are too close to rank with confidence. The spins lie 7.9 Å or more apart and hardly couple, so they would be paramagnetic at all but the lowest temperatures."], "on_the_method": {"known_error": "We have no test on magnets or on bands as narrow as its electrons', whose masses depend strongly on the functional, and whose real carriers often hop as small polarons."}}, "run_times": {"this_property": ["r²SCAN+rVV10 single point with band energies, 13 runs (10 atoms, 128 k-points, spin-polarised): from 6 s (bands at 22 k-points) to 51 s (bands at 320 k-points) on 16 vCPUs, summing to 5.7 min.", "r²SCAN+rVV10 single point with band energies (10 atoms, 128 k-points, bands at 1 k-point, spin-polarised): 19 s on 4 vCPUs (Intel Xeon).", "BoltzTraP2, band interpolation and Boltzmann transport, 2 runs (10 atoms, 11 bands): 12 s (437 irreducible k-points) and 39 s (1,346 irreducible k-points) on 4 vCPUs (Intel Xeon).", "Together these used 96 vCPU-minutes."]}}